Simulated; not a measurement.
{"formula": "K2ThCl6", "space_group": "P2_1/c", "property": "effective masses", "method": {"name": "r²SCAN+rVV10 without spin–orbit coupling or phonons, as the bare bands' conductivity masses, averaged over each edge's carriers at 300 K", "program": "The DFT code and BoltzTraP2 26.3.1"}, "notes": ["A carrier's mass is the harmonic mean over directions.", "The distance to the next band is the least at one k-point, among the states within 0.1 eV of the edge.", "A density-of-states mass gives the effective density of states at 300 K, and can lie under the conductivity mass where a band isn't parabolic.", "Values are capped at 50 mₑ. A heavier mass is only rough, and the interpolation's noise can make it far too light.", "In reality an actinide's 5f bands are much changed by spin–orbit coupling and by correlation, which are left out, so the figures for any edge that is made of them are only a rough guide.", "Coordinates of k are in the reciprocal axes of the conventional cell.", "The remaining notes are on the crystal's structure and ground state.", "The gap of a halide in r²SCAN+rVV10 is typically 25 to 35% too narrow, by our tests."], "caution": "Some of these results are doubtful; see the notes after them.", "structure": {"cell": {"a": 7.026, "b": 8.047, "c": 11.809, "beta": 122.59}, "sites": [["K", "4e", 0.2843, 0.0922, 0.7441], ["Th", "2a", 0, 0, 0], ["Cl", "4e", 0.141, 0.0381, 0.2589], ["Cl", "4e", 0.2234, 0.7101, 0.0556], ["Cl", "4e", 0.3691, 0.169, 0.0511]], "relaxed_in": "r²SCAN+rVV10", "starting_structure": "a guess, made by putting other elements into another crystal's structure, and relaxing or resizing it with learned potentials"}, "values": {"electron_mass_mₑ": "over 50", "electron_masses_by_direction_mₑ": {"at 15° from a": "over 50", "at 15° from the normal to the ab plane": "over 50", "along b": "over 50"}, "electron_density_of_states_mass_mₑ": 29, "effective_density_of_conduction_states_at_300_K_per_cm3": 3.9e+21, "conduction_bottom_at": "near k = (0.29, 0, −0.24)", "distance_to_the_next_conduction_band_eV": 0.0, "hole_mass_mₑ": 9.1, "hole_masses_by_direction_mₑ": {"at 15° from c": 4.0, "along b": 18, "at 15° from the normal to the bc plane": 37}, "hole_density_of_states_mass_mₑ": 15, "effective_density_of_valence_states_at_300_K_per_cm3": 1.4e+21, "valence_top_at": "near k = (0.5, 0.25, 0)", "distance_to_the_next_valence_band_eV": 0.0}, "ground_state": {"method": "r²SCAN+rVV10", "program": "dft", "energy_above_hull_meV_per_atom": 49, "magnetic_order": "none"}, "notes_on_the_results": {"notes": ["The conduction band comes within 0.02 eV of its bottom at a point near k = (0.5, 0.25, 0) too.", "Electrons, whose edge lies at a point near k = (0.29, 0, −0.24): 110 mₑ at 15° from a, 190 at 15° from the normal to the ab plane and 230 along b, with a harmonic mean of 160. Their band comes within 0.02 eV of that edge at a point near k = (0.5, 0.25, 0), where the gap counts as direct. Their density-of-states mass, with all bands and valleys, is 29.0 mₑ. At the edge's own wavevector, the next band lies 0.03 eV higher. Among the states within 0.1 eV of the edge, that vertical distance falls to zero.", "HSE06 puts the conduction bottom at zone-boundary point k = (0.5, 0, 0), so the electrons' masses may differ from these.", "HSE06 puts the valence top at zone-boundary point k = (0.5, 0, 0), so the holes' masses may differ from these.", "The remaining notes are on the crystal's structure and ground state.", "The crystal's relaxation moved far from the starting structure.", "The crystal lies 49 meV per atom above another structure of this formula, one from our own calculations in space group P3."], "on_the_method": {"known_error": "We have no test on bands as narrow as its electrons' and holes', whose masses depend strongly on the functional, and whose real carriers often hop as small polarons."}}, "run_times": {"this_property": ["r²SCAN+rVV10 single point with band energies, 6 runs (18 atoms, 24 k-points): from 7 s (bands at 36 k-points) to 22 s (bands at 320 k-points) on 16 vCPUs (AMD EPYC), summing to 92 s.", "r²SCAN+rVV10 single point with band energies (18 atoms, 24 k-points, bands at 2 k-points): 20 s on 4 vCPUs (Intel Xeon).", "BoltzTraP2, band interpolation and Boltzmann transport (18 atoms, 26 bands, 520 irreducible k-points): 28 s on 4 vCPUs (AMD EPYC).", "Together these used 28 vCPU-minutes."]}}